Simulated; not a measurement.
{"series": "Pairs of Si on a site of La with a defect on a site of La in hexagonal La2O3, at the charge -2", "what_changes": "the partner", "about": "These values are gathered from the members' own records, and the series may have further members that aren't given here. A pair of members is compared in the methods that have both. The methods disagree on it if two put it in opposite orders, each by more than any stated margin, and it's otherwise too close to tell if one is within that margin. Signs are counted likewise. A percentage is null where the mean size is within the margin. Agreement between methods doesn't show that they're right.", "quantities": [{"quantity": "the relaxation volume with the Fermi level tied to the valence band's edge, in Å³", "methods_and_checks": ["Plane-wave PAW DFT, from supercells' stresses, with each method on its own lattice. Against measurements, and as a share of their mean size, HSE06 missed the volumes of 12 dopants in Si, Ge, GaAs and diamond by 20% on average, the pressure shifts of 16 levels in Si, Ge, GaAs and InP by 19%, and the traceless dipoles of 6 defects in Si and diamond by 26%, with every clear sign right. Most of those levels' shifts are largely the band's own. No other host was checked, and so no oxide or nitride."], "members": [{"member": "Sr on a site of La", "HSE06": 9.5, "DD-r²SCAN": 7.1, "r²SCAN": 6.7}, {"member": "a vacancy of La", "note": "The stress and the energies under pressure disagree on this volume.", "DD-r²SCAN": -4.3}]}]}